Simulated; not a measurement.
{"title": "Electromigration barriers: the Al vacancy in Al5Mo", "crystal": {"formula": "Al5Mo", "structure": "space group R-3c", "space group": "R-3c (167)", "r²SCAN conventional cell's edges in Å, and its angles": [4.904, 4.904, 26.212, 90.0, 90.0, 120.0]}, "method": "Plane-wave PAW DFT in our DFT code, in a periodic cell of 192 sites, at the perfect crystal's lattice at 0 K, with no spin–orbit coupling or zero-point energy. The learned potential PET-MAD proposed the starting structures, and gives none of the values. Structures and vibrations are r²SCAN's, without spin, with 0.25 eV of Gaussian smearing and k-points about 0.22 Å⁻¹ apart. Energies are single points on an interpolated mesh that is three times as fine, extrapolated from 0.15 eV of smearing to none, each with a search for lower electronic and magnetic states at 0.32 Å⁻¹. PBEsol and RPBE take those structures, scaled to their own volumes of the crystal. The smooth cutoff's middle is 450 eV in r²SCAN and 360 eV in the others. Each energy is corrected to zero pressure, by r²SCAN's stress and bulk modulus. The vibrations of the saddle of hop 2 were run separately, in 17 minutes on an H100, and aren't among its listed runs.", "lab_check": "This method missed its lab check. The main method differed from the measured values of 12 energies of vacancies' formation and migration by 12% on average; 5 elements' activation energies of self-diffusion by 3% on average; 5 elements' diffusion coefficients at high temperatures by a factor of 6.9 on average (all too low); 7 tracers' activation energies in compounds by 27% on average (5 too high); and 4 tracers' diffusion coefficients in compounds by a factor of 110 on average (all too low). Those are in Al, Co, Cu, Mo, MoSi2, Ni2Si, Ni3Al, NiAl, TiAl and W, and we found no firm value for Ru, Rh or Ir. Only the compounds' tracers were outside our limits. Compounds were taken as exactly stoichiometric, though a slight excess of one element can move their energies by more than these misses.", "our_tests": "In r²SCAN, in five or six crystals of high symmetry, cells of over twice the size moved 24 single defects' formation energies by 2% on average (0.13 eV at most), and 10 vacancies' barriers by 2% (0.08 eV). One of those cells' 9 searches for an interstitial missed its lowest form, by 0.2 eV. Denser k-points moved such energies by under 1% on average, and prefactors by up to threefold. A second search, on another potential, repeated 20 of 20 defects' barriers, and VASP's single points differed on 13 by under 1% on average (0.04 eV at most). A search can still miss a lower form or route. ", "about": "As this defect travels it carries 1 Al atom the other way. A migration barrier is the highest saddle of the lowest route found on which the defect advances without end, over the lowest form that has the same atoms, which needn't lie on that route. How much it carries depends on its number too, so the activation energy adds its formation energy, with atoms taken from or given to the bulk. That is an effective energy at 300 °C, with the chemical potentials that the bulk's single defects set at the exact composition. Rates are from classical harmonic transition-state theory, with the forms in equilibrium with each other, and are poor for barriers under about 0.15 eV. All methods use r²SCAN's vibrations of all the free atoms, in which any mode under 1.0 THz counts as that, but for a saddle's unstable one. Diffusion is that of a walk on the listed hops. A hop with no prefactor of its own takes that of r²SCAN's limiting one, and a form with no vibrations of its own takes the entropy of r²SCAN's lowest. The walk's count of parallel paths can be threefold off. The temperatures stand for a working chip, an accelerated test and the hottest step in making its wiring, at zero pressure. The current's force isn't calculated here. Lengths are in Å, volumes in Å³, charges in e and moments in μB. Directions have three indices. Bader charges are rough, and are left out where the program found their basins unstable.", "search": {"about": "The potential tried hops of near atoms of either element into an empty site, and of two in a chain where one alone fell back. The defect had to stay within about 5 Å across, with at most three further misplaced atoms or empty sites. It sought no saddle over 7 eV. r²SCAN screened the likely hops by single points, and refined the lowest routes by climbing-image elastic bands.", "on the potential": {"forms": 18, "elastic bands": 29}, "in r²SCAN": {"single points": 7, "relaxations": 2, "elastic bands": 3}}, "effective formation energy of its lowest form, eV": {"r²SCAN": 0.93, "PBEsol": 0.9, "RPBE": 0.78, "spread": "0.15 eV, or 17% of their mean size"}, "supercell": [[9.8071, 5.6621, 8.7374], [-9.8071, 5.6621, 8.7374], [0.0, -11.3243, 8.7374]], "perfect crystal, in r²SCAN": {"Al": {}, "Mo": {}}, "forms, with energies over each method's lowest": [{"form": 1, "energy, eV": {"r²SCAN": 0.0, "PBEsol": 0.0, "RPBE": 0.0}, "in r²SCAN": {"parts": [{"part": "Al vacancy", "site's multiplicity and symmetry": "18, .2", "neighbours": {"Al": "2 at 2.54, 2 at 2.60, 4 at 2.69, 2 at 2.93", "Mo": "2 at 2.81"}, "neighbours in the perfect cell": {"Al": "2 at 2.71, 2 at 2.76, 4 at 2.79, 2 at 2.92", "Mo": "2 at 2.71"}}], "structure": {"elements, in order": "Al159Mo32", "positions": [[-2.4509, -7.0733, 13.1687], [-3.2305, 5.6744, 15.3067], [-2.4502, 4.1708, 8.7113], [-3.3012, 2.8759, 15.3097], [7.3548, -1.4158, 13.0453], [-1.5852, 5.4336, 10.938], [-2.4545, 4.2498, 17.5497], [-0.8455, 4.2096, 15.2951], [-3.9746, 4.2328, 10.9348], [-4.8913, -2.8216, 13.1678], [-4.121, 7.0552, 10.928], [4.1284, 4.2399, 6.5615], [-4.8913, -2.8406, 17.4131], [4.0545, 1.4592, 6.5537], [4.9067, 2.8317, 13.0459], [-4.0599, -1.4686, 19.6586], [4.9069, 2.8303, 8.7976], [6.5146, 2.7865, 6.5487], [3.303, -8.4566, 10.9223], [-7.3476, 1.4192, 13.1665], [3.2165, -5.6656, 10.9254], [1.6797, -2.8312, 15.2905], [2.452, -4.247, 8.6772], [1.604, -5.6244, 15.2954], [2.4471, 7.0764, 13.0398], [3.287, -2.8735, 10.9249], [2.4412, -4.2514, 17.5412], [4.0546, -4.2945, 15.2928], [0.8353, -4.1923, 10.9256], [2.4475, -7.0905, 13.1809], [3.2384, 2.831, 10.9217], [1.6828, 5.6671, 15.2872], [2.4303, 4.229, 8.6783], [1.5742, 2.8804, 15.2502], [-7.348, -1.4074, 13.0388], [3.2875, 5.6135, 10.9194], [2.4537, 4.2474, 17.5337], [4.0546, 4.2029, 15.2897], [0.8681, 4.264, 10.9175], [0.0015, -0.0032, 4.4328], [0.743, -1.3888, 10.9153], [-0.7774, 1.4261, 15.2775], [-0.004, 0.0255, 8.6769], [-0.8445, -1.3713, 15.2884], [0.0022, -0.0008, 21.7796], [0.8679, 1.3981, 10.9258], [-0.0024, 0.0004, 17.5352], [1.6039, -0.0379, 15.2856], [-1.5853, 0.228, 10.9055], [-0.0078, -2.8229, 13.1668], [0.7431, 7.0508, 10.9282], [-0.7641, 9.9089, 15.2898], [-0.0078, -2.8393, 17.414], [-0.8441, 7.1132, 15.2862], [0.0028, -2.8328, 4.3061], [0.8354, -1.47, 19.6554], [0.0029, 8.4948, 17.5374], [1.6111, 8.448, 15.2894], [-1.6153, -2.8135, 19.6582], [-2.4501, 1.4913, 13.1321], [-1.6859, -0.0113, 19.6607], [6.5883, -2.8311, 15.2905], [-2.451, 1.4111, 17.4122], [6.5088, -5.6211, 15.2878], [-2.4543, 1.4122, 4.294], [-1.6063, 2.7829, 19.6605], [7.3548, -4.2465, 17.5356], [8.9652, -4.2912, 15.2893], [5.7456, -4.2062, 10.9252], [-2.4509, -1.4245, 21.9029], [8.1255, 2.831, 10.9217], [-3.2305, -0.0124, 6.5367], [7.3558, 4.2466, 8.6728], [-3.2926, -2.7867, 6.5574], [-2.4418, -1.3701, 13.0153], [-1.604, -0.0461, 2.1814], [-2.4413, -1.3955, 8.8143], [-0.8442, -1.4512, 6.5573], [5.7467, 4.2918, 10.9216], [-4.902, 5.6613, 13.1732], [5.6654, -1.4181, 10.9263], [4.1282, 1.4222, 15.2819], [4.8954, -0.0007, 8.6764], [4.0546, -1.3677, 15.2881], [-4.9003, -5.6597, 13.0437], [5.7468, 1.3702, 10.9219], [4.9004, 0.0054, 17.5352], [6.5087, -0.0412, 15.2931], [3.2874, 0.0486, 10.9242], [4.8991, -2.8331, 13.171], [5.6656, 7.0801, 10.9172], [-5.6708, 4.2435, 6.5525], [4.8991, -2.8291, 17.4099], [-5.7391, 1.4544, 6.5528], [-4.8932, 2.8439, 13.0426], [-4.0615, -7.1181, 10.9183], [-4.8932, 2.8182, 8.8007], [-3.3011, 2.786, 6.5338], [3.2871, -2.7888, 19.6559], [2.4301, 1.433, 13.1652], [3.2164, 0.0034, 19.6554], [-8.1143, -2.8311, 15.2904], [2.4474, 1.4282, 17.4], [-8.1947, -5.6183, 15.2909], [2.4535, 1.4147, 4.3099], [-6.5042, -2.8678, 10.9211], [-7.3481, -4.2548, 17.542], [-5.7359, -4.2924, 15.2899], [0.8453, 1.46, 19.6551], [2.452, -1.4152, 21.9037], [-6.5636, 2.8311, 10.9217], [1.6828, -0.005, 6.5563], [-7.3476, 4.2429, 8.677], [1.6111, -2.786, 6.5541], [2.4412, -1.4109, 13.0397], [-6.4841, 5.5998, 10.9301], [2.4471, -1.4143, 8.8037], [4.068, -1.4544, 6.5532], [0.853, -1.3724, 2.183], [-0.0041, 5.6366, 13.1666], [0.7736, 4.249, 19.6562], [-0.7641, -4.2469, 6.5537], [0.0015, 5.6652, 17.4106], [-0.8419, -7.0331, 6.5541], [-0.0024, -5.6627, 13.0458], [-8.9541, 1.3723, 10.9231], [0.0022, -5.6613, 8.8012], [1.6124, -5.706, 6.5525], [8.2032, 0.046, 10.9246], [0.0054, 2.8327, 21.9052], [0.7736, 1.413, 2.1872], [-0.7772, 4.2359, 6.566], [0.0054, -8.4949, 8.6756], [-0.8453, 1.4525, 6.5484], [-0.1235, 2.8563, 12.9272], [0.8454, -7.1222, 10.9258], [-0.1236, 2.8058, 8.9161], [1.5742, 2.7817, 6.5933], [-1.6063, -8.4451, 10.9204], [7.3558, 1.4154, 13.1707], [-1.6859, -5.6509, 10.9201], [-3.209, -2.8311, 15.2905], [-2.4509, -4.2377, 8.678], [-3.2795, -5.6327, 15.3113], [-2.4413, 7.0575, 13.0291], [-1.6154, -2.8488, 10.9227], [-2.4418, -4.2922, 17.5656], [-0.8444, -4.2911, 15.2925], [-4.0599, -4.1936, 10.9223], [4.8955, 5.6628, 13.1671], [-4.1211, -1.3931, 10.9154], [-5.6709, 1.4185, 15.291], [-4.9018, 0.0009, 8.6702], [-5.7358, -1.3698, 15.2909], [4.9004, -5.6676, 13.0457], [-3.9744, 1.4295, 10.9087], [-4.9002, -0.0025, 17.5372], [-3.2794, -0.0295, 15.2695], [-6.484, 0.0625, 10.9133], [-2.4512, -7.0772, 8.7371], [-2.4883, 4.2925, 13.1882], [-4.9073, -2.8359, 8.7335], [4.8998, 2.8359, 4.3726], [-7.3605, 1.4176, 8.7351], [2.4477, -4.2478, 13.1081], [2.4538, -7.0792, 8.7383], [2.473, 4.2588, 13.111], [0.0013, 0.0015, 0.0003], [-0.0058, 0.0097, 13.106], [0.0002, -2.8318, 8.7355], [0.0002, 8.4938, 13.108], [-2.488, 1.3697, 8.6554], [7.3559, -4.2472, 13.1064], [-2.452, -1.4139, 17.4711], [-2.4496, -1.421, 4.3642], [-4.9075, 5.656, 8.7404], [4.9014, -0.0006, 13.1047], [4.8986, -2.8348, 8.7459], [-4.9084, 2.8347, 4.3601], [2.4732, 1.4032, 8.7325], [-7.3534, -4.2451, 13.1051], [2.4477, -1.4144, 17.4728], [2.4465, -1.4177, 4.371], [-0.0059, 5.6524, 8.7375], [0.0013, -5.6637, 4.3684], [-0.0014, 2.8319, 17.4684], [-0.0013, 2.8302, 4.3748], [7.3575, 1.4208, 8.7418], [-2.452, -4.2484, 13.1098], [4.9014, 5.6626, 8.7388], [-4.9074, 0.0062, 13.103]]}}}, {"form": 2, "energy, eV": {"r²SCAN": 0.21, "PBEsol": 0.21, "RPBE": 0.18}, "in r²SCAN": {"parts": [{"part": "Al vacancy", "site's multiplicity and symmetry": "12, 3."}]}}], "hops, with energies likewise": [{"hop": 1, "from form": 1, "to form": 1, "moves": ["Al goes 2.5 Å along about ⟨1-10⟩, from Al's site to Al's site"], "saddle, eV": {"r²SCAN": 0.52, "PBEsol": 0.47, "RPBE": 0.45}, "r²SCAN Vineyard prefactor from form 1, THz": 4.3}, {"hop": 2, "from form": 2, "to form": 2, "moves": ["Al goes 2.66 Å along about ⟨120⟩, from Al's site to Al's site"], "saddle, eV": {"r²SCAN": 0.75, "PBEsol": 0.64, "RPBE": 0.58}, "r²SCAN Vineyard prefactor from form 1, THz": 3.1}, {"hop": 3, "from form": 1, "to form": 2, "moves": ["Al goes 2.41 Å, from Al's site to Al's site"], "saddle, eV": {"r²SCAN": 0.76, "PBEsol": 0.64, "RPBE": 0.6}, "r²SCAN Vineyard prefactor from form 1, THz": 4.7}], "directions": {"in the basal plane": {"the hops in one period of r²SCAN's route, each in some orientation and sense": [1, 1], "limiting hop": {"r²SCAN": 1, "PBEsol": 1, "RPBE": 1}, "migration barrier, eV": {"r²SCAN": 0.52, "PBEsol": 0.47, "RPBE": 0.45, "spread": "0.07 eV, or 14% of their mean size"}, "activation energy, with its formation, eV": {"r²SCAN": 1.45, "PBEsol": 1.37, "RPBE": 1.23, "spread": "0.22 eV, or 16% of their mean size"}, "r²SCAN migration volume": 1.6, "rates": {"r²SCAN unstable mode, i THz": 3.3, "r²SCAN Vineyard prefactor from form 1, in the fixed cell, THz": 4.3, "prefactor with thermal expansion, as used, THz": 7.3, "log10 of the passages over one such saddle each way, per second, over the number of defects in the lowest form": {"100 °C": {"r²SCAN": 5.9, "PBEsol": 6.6, "RPBE": 6.8, "spread": 0.9}, "300 °C": {"r²SCAN": 8.3, "PBEsol": 8.8, "RPBE": 8.9, "spread": 0.6}, "400 °C": {"r²SCAN": 9.0, "PBEsol": 9.4, "RPBE": 9.5, "spread": 0.5}}}, "log10 of the defect's own diffusion coefficient at 300 °C, in cm²/s": {"r²SCAN": -6.9, "PBEsol": -6.4, "RPBE": -6.3}, "limiting saddle, in r²SCAN": {"moving atoms": [{"element": "Al", "off the straight line": 0.23, "neighbours": {"Al": "1 at 2.50, 1 at 2.54, 1 at 2.61, 1 at 2.74, 1 at 2.76, 1 at 3.03", "Mo": "1 at 2.59, 1 at 3.01"}}], "structure": {"elements, in order": "Al159Mo32", "positions": [[-2.4435, -7.0726, 13.1668], [-3.228, 5.6804, 15.3202], [-2.4258, 4.3138, 8.6017], [-3.2946, 2.8764, 15.3006], [7.3556, -1.4148, 13.0485], [-1.6026, 5.5483, 10.9326], [-2.4509, 4.2504, 17.552], [-0.8268, 4.2122, 15.309], [-3.1462, 3.4479, 10.8837], [-4.9065, -2.8422, 13.1766], [-4.1108, 6.9718, 10.922], [4.1345, 4.2355, 6.5594], [-4.8912, -2.8449, 17.4131], [4.0675, 1.445, 6.5384], [4.9106, 2.8355, 13.0477], [-4.0546, -1.4938, 19.6538], [4.9088, 2.8313, 8.7988], [6.5195, 2.7925, 6.5551], [3.3152, -8.474, 10.9205], [-7.3446, 1.4129, 13.1729], [3.222, -5.6713, 10.9238], [1.684, -2.8308, 15.2874], [2.4614, -4.2481, 8.6707], [1.6192, -5.6168, 15.2885], [2.4579, 7.079, 13.0483], [3.2918, -2.8725, 10.9202], [2.4514, -4.2448, 17.5378], [4.0645, -4.2938, 15.288], [0.8453, -4.1877, 10.9191], [2.4564, -7.0969, 13.1783], [3.235, 2.8404, 10.9208], [1.6918, 5.6697, 15.2951], [2.4347, 4.2347, 8.6767], [1.5797, 2.8751, 15.2522], [-7.3625, -1.4349, 13.0576], [3.2922, 5.6181, 10.9211], [2.4398, 4.2296, 17.5282], [4.056, 4.1952, 15.2867], [0.8548, 4.2877, 10.9213], [0.0092, 0.0058, 4.4398], [0.7482, -1.3791, 10.9126], [-0.7872, 1.4347, 15.2668], [-0.0053, 0.0446, 8.6815], [-0.8444, -1.364, 15.2826], [-0.0018, -0.0044, 21.7832], [0.8593, 1.4157, 10.9202], [-0.0041, 0.0021, 17.5298], [1.6022, -0.0375, 15.2795], [-1.5909, 0.2097, 10.9151], [-0.0024, -2.8156, 13.163], [0.7605, 7.0689, 10.9277], [-0.7638, 9.9037, 15.295], [-0.0014, -2.83, 17.4115], [-0.8419, 7.1079, 15.2888], [0.0068, -2.8242, 4.3111], [0.8375, -1.4631, 19.6551], [0.0069, 8.4982, 17.5428], [1.6106, 8.4491, 15.2984], [-1.6114, -2.8068, 19.6605], [-2.4717, 1.5011, 13.0998], [-1.6887, -0.009, 19.6592], [6.5913, -2.8314, 15.2927], [-2.4509, 1.4133, 17.4079], [6.513, -5.6215, 15.2902], [-2.448, 1.4184, 4.3081], [-1.6133, 2.7813, 19.6612], [7.358, -4.2473, 17.5403], [8.9649, -4.2937, 15.2947], [5.7439, -4.2105, 10.9225], [-2.4489, -1.423, 21.9038], [8.1291, 2.838, 10.9291], [-3.2212, 0.0125, 6.5619], [7.3598, 4.2496, 8.6802], [-3.2894, -2.7744, 6.5652], [-2.4457, -1.3711, 13.0184], [-1.5933, -0.0408, 2.1918], [-2.4501, -1.3808, 8.8261], [-0.8413, -1.4491, 6.5639], [5.7499, 4.2955, 10.9272], [-4.8528, 5.6268, 13.1475], [5.6659, -1.4158, 10.9256], [4.1312, 1.419, 15.2808], [4.8961, 0.0026, 8.6784], [4.0562, -1.3701, 15.2842], [-4.9112, -5.6646, 13.0346], [5.7465, 1.3744, 10.9243], [4.8992, -0.0029, 17.5301], [6.5119, -0.0406, 15.2934], [3.2869, 0.0567, 10.9238], [4.9031, -2.8337, 13.1684], [5.6727, 7.0796, 10.9245], [-5.6745, 4.2503, 6.5499], [4.9033, -2.8311, 17.4115], [-5.7336, 1.472, 6.5761], [-4.8647, 2.8714, 12.9666], [-4.0543, -7.1256, 10.9194], [-4.8917, 2.8888, 8.8514], [-3.3038, 2.8037, 6.5512], [3.2932, -2.7874, 19.6597], [2.4345, 1.436, 13.1612], [3.2117, -0.0035, 19.6528], [-8.1222, -2.8426, 15.3032], [2.4453, 1.4177, 17.3992], [-8.1953, -5.6254, 15.2966], [2.4813, 1.3925, 4.2923], [-6.521, -2.8902, 10.923], [-7.3367, -4.2704, 17.556], [-5.7524, -4.2871, 15.292], [0.8357, 1.4526, 19.6576], [2.4486, -1.4181, 21.9065], [-6.5771, 2.8045, 10.9291], [1.6891, -0.0017, 6.5574], [-7.3327, 4.2412, 8.6843], [1.6177, -2.7845, 6.5556], [2.4457, -1.4077, 13.0364], [-6.3827, 5.5289, 10.9232], [2.4515, -1.4098, 8.8021], [4.0792, -1.4551, 6.5469], [0.8706, -1.3643, 2.1861], [0.0111, 5.6498, 13.1708], [0.7558, 4.2404, 19.6619], [-0.7592, -4.2434, 6.5568], [0.0034, 5.6707, 17.4172], [-0.8388, -7.0323, 6.5595], [0.0093, -5.6543, 13.0366], [-8.9654, 1.3777, 10.9294], [0.0081, -5.6611, 8.8022], [1.6184, -5.7089, 6.5534], [8.1968, 0.0497, 10.9306], [-0.0026, 2.8271, 21.9115], [0.794, 1.4078, 2.1907], [-0.7447, 4.2537, 6.5444], [0.0101, -8.4988, 8.6827], [-0.8487, 1.4748, 6.5686], [-0.1016, 2.8592, 12.9442], [0.8554, -7.1275, 10.9264], [-0.1244, 2.8503, 8.9171], [1.5901, 2.7761, 6.5851], [-1.5966, -8.4498, 10.9237], [7.3564, 1.421, 13.1762], [-1.6776, -5.6557, 10.9182], [-3.2169, -2.8131, 15.2788], [-2.4479, -4.2378, 8.676], [-3.3032, -5.5925, 15.2616], [-2.4412, 7.0671, 13.0424], [-1.6084, -2.8518, 10.9206], [-2.4527, -4.2434, 17.5456], [-0.8407, -4.2789, 15.2833], [-4.0581, -4.2255, 10.9154], [4.9028, 5.6694, 13.1776], [-4.1443, -1.4878, 10.9341], [-5.6593, 1.4302, 15.272], [-4.9281, -0.0232, 8.6568], [-5.7375, -1.3747, 15.2994], [4.9085, -5.6734, 13.0406], [-4.1536, 1.1613, 10.8922], [-4.8975, -0.0058, 17.5367], [-3.2771, -0.0233, 15.2664], [-6.5632, -0.0007, 10.9319], [-2.4486, -7.077, 8.7389], [-2.4292, 4.3004, 13.2203], [-4.9106, -2.8428, 8.7347], [4.9127, 2.8363, 4.37], [-7.3594, 1.4112, 8.748], [2.4545, -4.2441, 13.1029], [2.4544, -7.0789, 8.7396], [2.4802, 4.2641, 13.1142], [0.0039, 0.0, 0.0035], [-0.0122, 0.0199, 13.099], [-0.0001, -2.8212, 8.7379], [0.0058, 8.4985, 13.1096], [-2.5032, 1.4392, 8.7308], [7.3566, -4.2469, 13.1072], [-2.447, -1.4113, 17.4689], [-2.4467, -1.4105, 4.3757], [-4.9038, 5.6839, 8.6927], [4.9039, 0.0017, 13.1046], [4.9028, -2.8323, 8.7395], [-4.9006, 2.8367, 4.3709], [2.4779, 1.4078, 8.7295], [-7.3625, -4.2532, 13.1067], [2.4515, -1.4132, 17.4703], [2.4667, -1.4242, 4.3708], [0.013, 5.6801, 8.7278], [-0.0009, -5.6634, 4.3722], [0.0006, 2.8283, 17.4727], [0.0045, 2.8304, 4.3779], [7.361, 1.4258, 8.7494], [-2.4469, -4.2415, 13.0973], [4.9066, 5.6642, 8.7397], [-4.9246, -0.0337, 13.1202]]}}}, "along c": {"the hops in one period of r²SCAN's route, each in some orientation and sense": [3, 2, 3, 3, 2, 3], "limiting hop": {"r²SCAN": 3, "PBEsol": 3, "RPBE": 3}, "migration barrier, eV": {"r²SCAN": 0.76, "PBEsol": 0.64, "RPBE": 0.6, "spread": "0.16 eV, or 23% of their mean size"}, "activation energy, with its formation, eV": {"r²SCAN": 1.69, "PBEsol": 1.54, "RPBE": 1.38, "spread": "0.31 eV, or 20% of their mean size"}, "r²SCAN migration volume": 2.4, "rates": {"r²SCAN unstable mode, i THz": 3.8, "r²SCAN Vineyard prefactor from form 1, in the fixed cell, THz": 4.7, "prefactor with thermal expansion, as used, THz": 10.0, "log10 of the passages over one such saddle each way, per second, over the number of defects in the lowest form": {"100 °C": {"r²SCAN": 2.7, "PBEsol": 4.4, "RPBE": 4.9, "spread": 2.2}, "300 °C": {"r²SCAN": 6.3, "PBEsol": 7.4, "RPBE": 7.7, "spread": 1.4}, "400 °C": {"r²SCAN": 7.3, "PBEsol": 8.2, "RPBE": 8.5, "spread": 1.2}}}, "log10 of the defect's own diffusion coefficient at 300 °C, in cm²/s": {"r²SCAN": -8.8, "PBEsol": -7.8, "RPBE": -7.4}, "limiting saddle, in r²SCAN": {"moving atoms": [{"element": "Al", "off the straight line": 0.12, "neighbours": {"Al": "1 at 2.52, 1 at 2.55, 1 at 2.64, 1 at 2.83, 1 at 2.98, 1 at 3.07", "Mo": "1 at 2.59, 1 at 3.11"}}], "structure": {"elements, in order": "Al159Mo32", "positions": [[-2.4499, -7.0751, 13.1739], [-3.2366, 5.6927, 15.3086], [-2.4453, 4.1854, 8.7123], [-3.3137, 2.8987, 15.3244], [7.3575, -1.4131, 13.042], [-1.5808, 5.462, 10.9433], [-2.4487, 4.2566, 17.5426], [-0.8541, 4.1921, 15.2509], [-4.0107, 4.2489, 10.9283], [-4.9026, -2.8291, 13.1694], [-4.1237, 7.0595, 10.9299], [4.1328, 4.2507, 6.5589], [-4.9003, -2.8411, 17.4176], [4.0527, 1.4704, 6.5593], [4.9241, 2.8397, 13.0494], [-4.0601, -1.468, 19.662], [4.9127, 2.8391, 8.8016], [6.5187, 2.7936, 6.5481], [3.2984, -8.4545, 10.925], [-7.3592, 1.4153, 13.1649], [3.2118, -5.6662, 10.9297], [1.6803, -2.8202, 15.2865], [2.4454, -4.2478, 8.6794], [1.6063, -5.6175, 15.299], [2.4536, 7.081, 13.0364], [3.2886, -2.8748, 10.926], [2.443, -4.2399, 17.5433], [4.0547, -4.2854, 15.2923], [0.8332, -4.2033, 10.9274], [2.4471, -7.0847, 13.1832], [3.2548, 2.8405, 10.9327], [1.6919, 5.6641, 15.2725], [2.441, 4.2405, 8.6811], [1.5727, 2.8987, 15.2087], [-7.361, -1.4139, 13.0347], [3.329, 5.6496, 10.9151], [2.4564, 4.2478, 17.5234], [4.0799, 4.2124, 15.2968], [0.9534, 4.2984, 10.9465], [0.0, 0.0024, 4.4368], [0.7481, -1.4227, 10.9184], [-0.7701, 1.4573, 15.2125], [-0.0031, 0.0201, 8.6848], [-0.8544, -1.3651, 15.2875], [0.0026, -0.0017, 21.7738], [0.9566, 1.3241, 10.9333], [-0.0079, 0.0068, 17.5194], [1.5883, -0.0243, 15.2651], [-1.5941, 0.1543, 10.9175], [-0.0096, -2.8204, 13.1689], [0.7445, 7.0529, 10.9388], [-0.7616, 9.904, 15.2864], [-0.0062, -2.8366, 17.4127], [-0.8371, 7.1022, 15.2661], [0.003, -2.8304, 4.3041], [0.8355, -1.4658, 19.6491], [0.0029, 8.4912, 17.5291], [1.6127, 8.4457, 15.2848], [-1.6123, -2.8135, 19.66], [-2.5795, 1.3605, 13.2601], [-1.686, -0.0095, 19.6547], [6.5878, -2.8282, 15.2867], [-2.4427, 1.4089, 17.3974], [6.5124, -5.6154, 15.283], [-2.4462, 1.4159, 4.3056], [-1.6064, 2.7842, 19.6475], [7.3593, -4.2425, 17.5302], [8.9661, -4.2925, 15.2836], [5.749, -4.2039, 10.9186], [-2.4482, -1.4214, 21.9018], [8.129, 2.8366, 10.9174], [-3.2157, -0.0031, 6.5531], [7.3608, 4.2529, 8.6716], [-3.2815, -2.7844, 6.5606], [-2.4565, -1.4174, 13.0298], [-1.6034, -0.0402, 2.1811], [-2.4404, -1.402, 8.8135], [-0.8371, -1.452, 6.5597], [5.7512, 4.2977, 10.9238], [-4.9199, 5.6749, 13.1731], [5.6766, -1.419, 10.9247], [4.1281, 1.4332, 15.2738], [4.9005, 0.006, 8.6763], [4.048, -1.3565, 15.2821], [-4.9028, -5.6623, 13.0432], [5.7579, 1.3774, 10.9209], [4.8966, 0.0113, 17.5289], [6.5074, -0.04, 15.2898], [3.3276, 0.0394, 10.9224], [4.8989, -2.8272, 13.1695], [5.6847, 7.0956, 10.9147], [-5.6699, 4.2396, 6.5555], [4.9021, -2.8199, 17.4054], [-5.741, 1.4508, 6.5482], [-4.9305, 2.8506, 13.046], [-4.0603, -7.1111, 10.9161], [-4.8919, 2.8199, 8.8064], [-3.2966, 2.7845, 6.5492], [3.2921, -2.7789, 19.6522], [2.4069, 1.4747, 13.1648], [3.2133, 0.0086, 19.6467], [-8.1248, -2.8359, 15.2893], [2.4417, 1.4378, 17.3772], [-8.1964, -5.6209, 15.2865], [2.4478, 1.4211, 4.3145], [-6.5077, -2.8674, 10.9127], [-7.3537, -4.2526, 17.5395], [-5.7424, -4.2967, 15.2906], [0.8438, 1.4581, 19.6401], [2.4537, -1.4139, 21.9003], [-6.5819, 2.8345, 10.9169], [1.6821, 0.0036, 6.5622], [-7.3522, 4.2449, 8.6742], [1.6103, -2.7843, 6.5575], [2.441, -1.3955, 13.0362], [-6.4995, 5.6073, 10.9273], [2.4464, -1.4138, 8.8058], [4.0618, -1.4485, 6.5568], [0.8454, -1.3697, 2.1808], [0.0131, 5.5361, 13.1601], [0.7705, 4.2494, 19.6401], [-0.7649, -4.2475, 6.5516], [-0.0034, 5.6565, 17.3872], [-0.844, -7.0336, 6.5499], [-0.0043, -5.6624, 13.0516], [-8.9607, 1.3695, 10.9129], [-0.0016, -5.6642, 8.799], [1.608, -5.7077, 6.5512], [8.2033, 0.0504, 10.917], [0.0015, 2.8312, 21.8972], [0.7716, 1.4166, 2.1885], [-0.7731, 4.2368, 6.5774], [0.0014, -8.4935, 8.676], [-0.8388, 1.4601, 6.5681], [-0.934, 2.7215, 11.915], [0.8419, -7.1216, 10.9291], [-0.1006, 2.8157, 8.9624], [1.5796, 2.7924, 6.5954], [-1.608, -8.4446, 10.9241], [7.3597, 1.4173, 13.1682], [-1.6864, -5.6543, 10.9224], [-3.2155, -2.8542, 15.3029], [-2.4514, -4.2436, 8.6774], [-3.2832, -5.6379, 15.312], [-2.4348, 7.0571, 13.03], [-1.6193, -2.8602, 10.9207], [-2.4418, -4.2882, 17.5662], [-0.843, -4.2918, 15.2968], [-4.0632, -4.1963, 10.9214], [4.9177, 5.6709, 13.1691], [-4.127, -1.3949, 10.9156], [-5.6783, 1.4144, 15.2949], [-4.8948, 0.0113, 8.6757], [-5.7599, -1.3811, 15.2932], [4.9012, -5.6608, 13.0437], [-3.9785, 1.4338, 10.9323], [-4.9145, -0.0044, 17.5469], [-3.3215, -0.0811, 15.3213], [-6.491, 0.0606, 10.9109], [-2.4498, -7.0752, 8.7355], [-2.5565, 4.2948, 13.1707], [-4.9002, -2.8321, 8.7351], [4.8984, 2.8401, 4.3739], [-7.3571, 1.4184, 8.7317], [2.4473, -4.2447, 13.1088], [2.4467, -7.0804, 8.7411], [2.5636, 4.304, 13.1083], [0.0018, 0.0045, -0.0026], [-0.0277, -0.0143, 13.0836], [-0.0007, -2.8367, 8.7365], [0.0034, 8.4926, 13.1046], [-2.4682, 1.3886, 8.6999], [7.3572, -4.2435, 13.0989], [-2.4549, -1.4219, 17.4789], [-2.4378, -1.4157, 4.3677], [-4.911, 5.6588, 8.7412], [4.9058, 0.005, 13.1036], [4.8951, -2.8322, 8.7448], [-4.8991, 2.8418, 4.363], [2.4645, 1.4147, 8.7417], [-7.3569, -4.2441, 13.0983], [2.4451, -1.4064, 17.4644], [2.4396, -1.4147, 4.3734], [0.0007, 5.6546, 8.7453], [0.0005, -5.665, 4.3611], [-0.0055, 2.8323, 17.4408], [-0.0011, 2.8331, 4.382], [7.3606, 1.4256, 8.7357], [-2.4558, -4.2517, 13.1123], [4.9115, 5.6707, 8.7327], [-4.9204, -0.0059, 13.1074]]}}}}, "for reference, copper's vacancy, calculated alike": {"migration barrier, eV": {"r²SCAN": 0.81, "PBEsol": 0.82, "RPBE": 0.69}, "activation energy, with its formation, eV": {"r²SCAN": 1.96, "PBEsol": 2.07, "RPBE": 1.68}}, "run_times": ["r²SCAN relaxation of the crystal, and its stresses in each functional, in our DFT code (12 atoms): 227 s on 16 vCPUs (AMD EPYC).", "r²SCAN relaxation in our DFT code (192 atoms): 8 s on one H200.", "r²SCAN single point, with a search for lower electronic states, in our DFT code (192 atoms): 25 s on one H200.", "PBEsol single point, with a search for lower electronic states, in our DFT code (192 atoms): 13 s on one H200.", "RPBE single point, with a search for lower electronic states, in our DFT code (192 atoms): 11 s on one H200.", "r²SCAN vibrations in our DFT code, 2 runs (192 atoms): 19 to 20 s each on one H200.", "search for forms and paths on a learned potential (191 atoms): 510 s on 16 vCPUs (Intel Xeon).", "r²SCAN single points on proposed structures in our DFT code, 2 runs (191 atoms): 124 to 273 s each on 16 vCPUs (AMD EPYC, Intel Xeon).", "r²SCAN relaxation in our DFT code, 2 runs (191 atoms): 66 to 80 s each on 16 vCPUs (AMD EPYC).", "r²SCAN climbing-image elastic band in our DFT code, 3 runs (191 atoms): 599 to 3,019 s each on 16 vCPUs (AMD EPYC, Intel Xeon).", "r²SCAN single point, with a search for lower electronic states, in our DFT code, 4 runs (191 atoms): 25 to 29 s each on one H100.", "PBEsol single point, with a search for lower electronic states, in our DFT code, 4 runs (191 atoms): 12 to 17 s each on one H100.", "RPBE single point, with a search for lower electronic states, in our DFT code, 4 runs (191 atoms): 14 to 16 s each on one H100.", "r²SCAN single point, with a search for lower electronic states, in our DFT code (191 atoms): 640 s on 16 vCPUs (AMD EPYC).", "PBEsol single point, with a search for lower electronic states, in our DFT code (191 atoms): 210 s on 16 vCPUs (Intel Xeon).", "RPBE single point, with a search for lower electronic states, in our DFT code (191 atoms): 145 s on 16 vCPUs (AMD EPYC).", "r²SCAN vibrations, for some of the atoms, in our DFT code, 31 runs (191 atoms): 143 to 195 s each on one H100."]}